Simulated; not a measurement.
{"series": "Thermal ALD on Ir(211) from Ir(CH2CHCHCH2)Cp", "what_changes": "the co-reactant", "about": "These values are gathered from the members' own records, and the series may have further members that aren't given here. A pair of members is compared in the methods that have both. The methods disagree on it if two put it in opposite orders, each by more than any stated margin, and it's otherwise too close to tell if one is within that margin. Signs are counted likewise. A percentage is null where the mean size is within the margin. Agreement between methods doesn't show that they're right.", "quantities": [{"quantity": "the lowest temperature at which the film grows, limited or not, in K", "methods_and_checks": ["Our own mean-field simulations of thermal ALD on one face of the film, every 25 °C from 50 to 650 °C, with rate constants from plane-wave DFT: rev-vdW-DF2's structures and vibrations, and each functional's single points. Doses are 10 Pa of the precursor for 2 s and 100 Pa of each co-reactant for 10 s. optB88-vdW is close kin to rev-vdW-DF2, and RPBE has no dispersion, which can give a molecule a false barrier to landing. The model has only the film's own surface and buries free carbon only where a quantity says so, so it can miss the decomposition that ends a real window. It assumes that by-products never return, so that an uphill cycle can run, that a dose of Si or B limits itself, and that just one layer of a compound film can react in a cycle, and mixes freely. It also assumes that H and a co-reactant's own species don't crowd the precursor's, though in DFT's layers they do. Many windows rest on that, so a note gives rev-vdW-DF2's value with shared crowding where it differs. Each cycle has its own list of steps, whose choice can change a carbon-bearing precursor's growth hundreds of times, and decide whether there is any. A full layer can jam, since a step's products need their whole size in it, which can give a false lack of growth. Growth can be very sensitive to those sizes: making one residue 7% smaller cut one cycle's a hundredfold, and giving fragments that differ only in H their own sizes, in place of one, moved some onsets by over 200 K, in several functionals alike. Growth counts as the film's where it's near its composition, the precursor doesn't go on depositing with its residues, and no one foreign solid stays favoured, with over one atom a nm² of its foreign elements on the face, through all the doses (in unlimited growth, the precursor's) of the last cycle, or of most of the last ones where they swing. One usually is after some dose, so a real film may be impure. Growth doesn't count as self-limited where a longer dose of the precursor, or of a co-reactant with Al or Zn, was found to raise the deposit steeply, to several layers. All four functionals put every checked deposition from a halide, a carbonyl or RuO4 too far uphill, by about half of its enthalpy's mean size, so a lack of growth, or etching, may be false even where they agree. This model missed our pass mark against published processes (70% of each outcome right, and temperatures within 50 K, better than guessing their median and 75% in order). So did an earlier version, whose cases guided its changes. It ran at its own doses, on flat faces, and is fitted to no case, but wasn't built blind to any. Growth counted, self-limited or not, at any temperature that the paper tried, unless one foreign solid stayed favoured. The figures are rev-vdW-DF2's. Its new cases are too few for a pass. Of 6 processes that grew the metal, it grew it in 3, but all of those are just old cases with one more dose. In 6 that grew an oxide or a nitride, it grew no metal, but nothing else either. For 7 precursors, its temperatures of decomposition were a mean 219 K from the published ones (42% of the absolute temperature; +162 K with its sign), or 120 K (23%; +40 K) if their carbon can become graphite, against 85 K for guessing their median. Many of the published ones are only upper bounds, and one is disputed. On the old cases, which are no test of the changes, it grew the metal in 19 of the 24 that did (RPBE in 4, and rev-vdW-DF2 in 2 if every adsorbate crowds every other), and wrongly in 3 of the 11 that didn't. It was off by 78 K (16%; +58 K) in 18 lowest reported temperatures of growth, against 47 K for guessing, and by 267 K (50%; +255 K) in 8 of decomposition, or 126 K (24%; +37 K) with graphite, against 86 K. Temperatures outside 50 to 650 °C count as those ends, and without graphite 9 of the 15 precursors didn't decompose below 650 °C. Most of the processes that grew the metal burn the ligands of Ru, Rh or Ir, and none confirms the model's growth from a chloride, or of a silicide or an aluminide. The model also missed our pass mark on published processes for Co, Cu, Ni, Pt, W and four nitrides, with no silicide or aluminide among them. They were listed beforehand, but the model was then changed after runs on closely related cycles, and a few weren't calculated. In rev-vdW-DF2 it grew the metal in 13 of 15 that did (7 if every adsorbate crowds every other, and 4 in RPBE), though two of those were only a Cu precursor's own decomposition. The count stayed at 13 until more of nitrogen's steps were added, which made it 14, but that came after these results had been seen, so the gain is no test. It grew the metal in just 2 of 12 more that had been set aside as poorer tests. It grew a conducting nitride in 2 of 10 that did, and only from 450 °C. Of 28 that gave an oxide, another nitride or nothing, it wrongly grew the conductor in 11 (4 with that crowding), and nothing in 14. With O₂ or O₃ as the only co-reactant, all 12 processes of Co, Cu, Ni and W really gave oxides, but it gave the metal in 7. It was off by a mean 122 K (23% of the absolute temperature; +89 K with its sign) in 11 lowest reported temperatures of growth, most of all on the nitrides, against 79 K for guessing their median. In 11 temperatures of decomposition, many only bounds and none on Cu or Ni, it was off by 264 K (51%; +264 K), or 135 K (26%; +84 K) with graphite, against 66 K. Those figures count as 650 °C the 2 that didn't grow below that, and the 7 that didn't decompose (1 with graphite)."], "members": [{"member": "CH3OH", "note": "None up to 923 K in rev-vdW-DF2, r²SCAN+rVV10, optB88-vdW and RPBE. The cycles already deposit from 848 K in rev-vdW-DF2 (solid C) and 823 K in optB88-vdW (solid C), and only the favouring of that solid keeps this from counting. How much of it would form wasn't calculated. In the model all sites are alike, and each fragment and top has the best place that was found, so on this face every site can act as the step's edge, and the terraces have no paths of their own. As the precursor lands, a ligand already lets go of much of its hold on the metal, so its binding includes that, and its first barriers aren't those of the whole molecule. Whether a search finds such a form is partly chance, and can make similar precursors' binding differ by over 2 eV. The precursor's carbon has no sink in the model's main runs, so any that stays shuts the face, and limits the growth by assumption. A lack of deposition by the precursor alone, or a window's upper end, is therefore no sign that it's stable. In the other limit, if its carbon can also become graphite with no barrier, which may be too easy, the precursor alone first goes on depositing at 375 °C in rev-vdW-DF2. Only bare C atoms and chains become graphite, so any other fragments can jam the face, and delay that by over 100 K."}, {"member": "H2", "note": "At 300 °C rev-vdW-DF2 favours solid C after Ir(CH2CHCHCH2)Cp, by 1.12 eV an atom. The model keeps such atoms on top, for another dose to remove, so a real film may be less pure, or that solid. In the model all sites are alike, and each fragment and top has the best place that was found, so on this face every site can act as the step's edge, and the terraces have no paths of their own. As the precursor lands, a ligand already lets go of much of its hold on the metal, so its binding includes that, and its first barriers aren't those of the whole molecule. Whether a search finds such a form is partly chance, and can make similar precursors' binding differ by over 2 eV. The precursor's carbon has no sink in the model's main runs, so any that stays shuts the face, and limits the growth by assumption. A lack of deposition by the precursor alone, or a window's upper end, is therefore no sign that it's stable. In the other limit, if its carbon can also become graphite with no barrier, which may be too easy, the precursor alone first goes on depositing at 375 °C in rev-vdW-DF2. Only bare C atoms and chains become graphite, so any other fragments can jam the face, and delay that by over 100 K. At 275 °C in rev-vdW-DF2; 275 °C in r²SCAN+rVV10 the cycles don't settle, but swing, and their mean is given. Such swings need the model's uniform layer, and may not be real.", "rev-vdW-DF2": 448.0, "r²SCAN+rVV10": 473.0, "optB88-vdW": 423.0, "RPBE": 398.0}, {"member": "H2O", "note": "With shared crowding, none. The cycles already deposit from 523 K in RPBE (solid C), and only the favouring of that solid keeps this from counting. How much of it would form wasn't calculated. At 375 °C rev-vdW-DF2 favours solid C after Ir(CH2CHCHCH2)Cp, by 0.94 eV an atom. The model keeps such atoms on top, for another dose to remove, so a real film may be less pure, or that solid. In the model all sites are alike, and each fragment and top has the best place that was found, so on this face every site can act as the step's edge, and the terraces have no paths of their own. As the precursor lands, a ligand already lets go of much of its hold on the metal, so its binding includes that, and its first barriers aren't those of the whole molecule. Whether a search finds such a form is partly chance, and can make similar precursors' binding differ by over 2 eV. The precursor's carbon has no sink in the model's main runs, so any that stays shuts the face, and limits the growth by assumption. A lack of deposition by the precursor alone, or a window's upper end, is therefore no sign that it's stable. In the other limit, if its carbon can also become graphite with no barrier, which may be too easy, the precursor alone first goes on depositing at 375 °C in rev-vdW-DF2. Only bare C atoms and chains become graphite, so any other fragments can jam the face, and delay that by over 100 K.", "rev-vdW-DF2": 623.0, "r²SCAN+rVV10": 673.0, "optB88-vdW": 573.0, "RPBE": 573.0}, {"member": "HCOOH", "note": "None up to 923 K in RPBE. With shared crowding, none. The cycles already deposit from 448 K in rev-vdW-DF2 (solid C), 673 K in r²SCAN+rVV10 (solid C), 423 K in optB88-vdW (solid C) and 773 K in RPBE (solid C), and only the favouring of that solid keeps this from counting. How much of it would form wasn't calculated. In the model all sites are alike, and each fragment and top has the best place that was found, so on this face every site can act as the step's edge, and the terraces have no paths of their own. As the precursor lands, a ligand already lets go of much of its hold on the metal, so its binding includes that, and its first barriers aren't those of the whole molecule. Whether a search finds such a form is partly chance, and can make similar precursors' binding differ by over 2 eV. The precursor's carbon has no sink in the model's main runs, so any that stays shuts the face, and limits the growth by assumption. A lack of deposition by the precursor alone, or a window's upper end, is therefore no sign that it's stable. In the other limit, if its carbon can also become graphite with no barrier, which may be too easy, the precursor alone first goes on depositing at 375 °C in rev-vdW-DF2. Only bare C atoms and chains become graphite, so any other fragments can jam the face, and delay that by over 100 K. At 375 to 400 and 450 °C in rev-vdW-DF2; 475 °C in r²SCAN+rVV10; 400 and 475 °C in optB88-vdW the cycles don't settle, but swing, and their mean is given. Such swings need the model's uniform layer, and may not be real.", "rev-vdW-DF2": 723.0, "r²SCAN+rVV10": 748.0, "optB88-vdW": 748.0}, {"member": "N2H4", "note": "With shared crowding, 773 K. The cycles already deposit from 398 K in rev-vdW-DF2 (solid C), 423 K in r²SCAN+rVV10 (solid C) and 373 K in optB88-vdW (solid C), and only the favouring of that solid keeps this from counting. How much of it would form wasn't calculated. At 375 °C rev-vdW-DF2 favours solid C after Ir(CH2CHCHCH2)Cp, by 1.25 eV an atom. The model keeps such atoms on top, for another dose to remove, so a real film may be less pure, or that solid. In the model all sites are alike, and each fragment and top has the best place that was found, so on this face every site can act as the step's edge, and the terraces have no paths of their own. As the precursor lands, a ligand already lets go of much of its hold on the metal, so its binding includes that, and its first barriers aren't those of the whole molecule. Whether a search finds such a form is partly chance, and can make similar precursors' binding differ by over 2 eV. The precursor's carbon has no sink in the model's main runs, so any that stays shuts the face, and limits the growth by assumption. A lack of deposition by the precursor alone, or a window's upper end, is therefore no sign that it's stable. In the other limit, if its carbon can also become graphite with no barrier, which may be too easy, the precursor alone first goes on depositing at 375 °C in rev-vdW-DF2. Only bare C atoms and chains become graphite, so any other fragments can jam the face, and delay that by over 100 K. ", "rev-vdW-DF2": 623.0, "r²SCAN+rVV10": 648.0, "optB88-vdW": 598.0, "RPBE": 523.0}, {"member": "NH3", "note": "With shared crowding, none. The cycles already deposit from 423 K in rev-vdW-DF2 (solid C), 448 K in r²SCAN+rVV10 (solid C), 423 K in optB88-vdW (solid C) and 573 K in RPBE (solid C), and only the favouring of that solid keeps this from counting. How much of it would form wasn't calculated. At 375 °C rev-vdW-DF2 favours solid C after Ir(CH2CHCHCH2)Cp, by 1.24 eV an atom. The model keeps such atoms on top, for another dose to remove, so a real film may be less pure, or that solid. In the model all sites are alike, and each fragment and top has the best place that was found, so on this face every site can act as the step's edge, and the terraces have no paths of their own. As the precursor lands, a ligand already lets go of much of its hold on the metal, so its binding includes that, and its first barriers aren't those of the whole molecule. Whether a search finds such a form is partly chance, and can make similar precursors' binding differ by over 2 eV. The precursor's carbon has no sink in the model's main runs, so any that stays shuts the face, and limits the growth by assumption. A lack of deposition by the precursor alone, or a window's upper end, is therefore no sign that it's stable. In the other limit, if its carbon can also become graphite with no barrier, which may be too easy, the precursor alone first goes on depositing at 375 °C in rev-vdW-DF2. Only bare C atoms and chains become graphite, so any other fragments can jam the face, and delay that by over 100 K. At 375 °C in r²SCAN+rVV10 the cycles don't settle, but swing, and their mean is given. Such swings need the model's uniform layer, and may not be real.", "rev-vdW-DF2": 623.0, "r²SCAN+rVV10": 673.0, "optB88-vdW": 598.0, "RPBE": 623.0}, {"member": "O2", "note": "None up to 923 K in RPBE. With shared crowding, none. At 325 °C rev-vdW-DF2 favours solid C after Ir(CH2CHCHCH2)Cp, by 0.89 eV an atom; and IrO2 after O2, by 0.40 eV an atom. The model keeps such atoms on top, for another dose to remove, so a real film may be less pure, or that solid. In the model all sites are alike, and each fragment and top has the best place that was found, so on this face every site can act as the step's edge, and the terraces have no paths of their own. As the precursor lands, a ligand already lets go of much of its hold on the metal, so its binding includes that, and its first barriers aren't those of the whole molecule. Whether a search finds such a form is partly chance, and can make similar precursors' binding differ by over 2 eV. The precursor's carbon has no sink in the model's main runs, so any that stays shuts the face, and limits the growth by assumption. A lack of deposition by the precursor alone, or a window's upper end, is therefore no sign that it's stable. In the other limit, if its carbon can also become graphite with no barrier, which may be too easy, the precursor alone first goes on depositing at 375 °C in rev-vdW-DF2. Only bare C atoms and chains become graphite, so any other fragments can jam the face, and delay that by over 100 K. IrO2 or IrO3 leaves as fast as its vapour pressure in the model allows at 325 to 650 °C in rev-vdW-DF2; 500 to 650 °C in r²SCAN+rVV10; 325 to 650 °C in optB88-vdW. That rate is an upper bound, and the pressure can be several powers of ten off, so any etching, onset or end of growth there is unsure. Up to 400 °C the film is etched as IrO3 in only some functionals (400 °C in rev-vdW-DF2; 100 to 400 °C in RPBE), so that may be their error. At 100 °C that gas's vapour pressure is about 1e-16 Pa in rev-vdW-DF2, 1e-25 Pa in r²SCAN+rVV10, 1e-17 Pa in optB88-vdW and 1e3 Pa in RPBE. In rev-vdW-DF2 at 100 to 475 °C the cycles leave over 1.5 units of adsorbed oxide on each nm². It's crowded by its footprint, a rough rule on which the growth can depend strongly.", "rev-vdW-DF2": 548.0, "r²SCAN+rVV10": 598.0, "optB88-vdW": 473.0}, {"member": "O2 and then H2", "note": "Perhaps lower in RPBE. With shared crowding, 373 K. At 300 °C rev-vdW-DF2 favours solid C after Ir(CH2CHCHCH2)Cp, by 0.91 eV an atom; and IrO2 after O2, by 0.42 eV an atom. The model keeps such atoms on top, for another dose to remove, so a real film may be less pure, or that solid. In the model all sites are alike, and each fragment and top has the best place that was found, so on this face every site can act as the step's edge, and the terraces have no paths of their own. As the precursor lands, a ligand already lets go of much of its hold on the metal, so its binding includes that, and its first barriers aren't those of the whole molecule. Whether a search finds such a form is partly chance, and can make similar precursors' binding differ by over 2 eV. The precursor's carbon has no sink in the model's main runs, so any that stays shuts the face, and limits the growth by assumption. A lack of deposition by the precursor alone, or a window's upper end, is therefore no sign that it's stable. In the other limit, if its carbon can also become graphite with no barrier, which may be too easy, the precursor alone first goes on depositing at 375 °C in rev-vdW-DF2. Only bare C atoms and chains become graphite, so any other fragments can jam the face, and delay that by over 100 K. IrO2 or IrO3 leaves as fast as its vapour pressure in the model allows at 325 to 650 °C in rev-vdW-DF2; 500 to 650 °C in r²SCAN+rVV10; 325 to 650 °C in optB88-vdW. That rate is an upper bound, and the pressure can be several powers of ten off, so any etching, onset or end of growth there is unsure. Up to 400 °C the film is etched as IrO3 in only some functionals (400 °C in rev-vdW-DF2; 150 to 175 and 225 to 400 °C in RPBE), so that may be their error. At 150 °C that gas's vapour pressure is about 1e-13 Pa in rev-vdW-DF2, 1e-20 Pa in r²SCAN+rVV10, 1e-14 Pa in optB88-vdW and 1e4 Pa in RPBE.", "rev-vdW-DF2": 498.0, "r²SCAN+rVV10": 548.0, "optB88-vdW": 448.0, "RPBE": 323.0}, {"member": "O3", "note": "None up to 923 K in RPBE. With shared crowding, none. At 325 °C rev-vdW-DF2 favours solid C after Ir(CH2CHCHCH2)Cp, by 0.89 eV an atom; and IrO2 after O3, by 1.00 eV an atom. The model keeps such atoms on top, for another dose to remove, so a real film may be less pure, or that solid. In the model all sites are alike, and each fragment and top has the best place that was found, so on this face every site can act as the step's edge, and the terraces have no paths of their own. As the precursor lands, a ligand already lets go of much of its hold on the metal, so its binding includes that, and its first barriers aren't those of the whole molecule. Whether a search finds such a form is partly chance, and can make similar precursors' binding differ by over 2 eV. The precursor's carbon has no sink in the model's main runs, so any that stays shuts the face, and limits the growth by assumption. A lack of deposition by the precursor alone, or a window's upper end, is therefore no sign that it's stable. In the other limit, if its carbon can also become graphite with no barrier, which may be too easy, the precursor alone first goes on depositing at 375 °C in rev-vdW-DF2. Only bare C atoms and chains become graphite, so any other fragments can jam the face, and delay that by over 100 K. IrO2 or IrO3 leaves as fast as its vapour pressure in the model allows at 325 and 400 to 650 °C in rev-vdW-DF2; 500 to 650 °C in r²SCAN+rVV10; 325 to 650 °C in optB88-vdW; 75 °C in RPBE. That rate is an upper bound, and the pressure can be several powers of ten off, so any etching, onset or end of growth there is unsure. Up to 400 °C the film is etched as IrO3 in only some functionals (400 °C in rev-vdW-DF2; 50 to 400 °C in RPBE), so that may be their error. At 50 °C that gas's vapour pressure is about 1e-21 Pa in rev-vdW-DF2, 1e-30 Pa in r²SCAN+rVV10, 1e-22 Pa in optB88-vdW and 1e2 Pa in RPBE. In rev-vdW-DF2 at 50 to 100 and 150 to 475 °C the cycles leave over 1.5 units of adsorbed oxide on each nm². It's crowded by its footprint, a rough rule on which the growth can depend strongly. Near or below the simulated amounts of O*, DFT's layers rebuild the face or react, so their saturation is unsure, and a real face may go on reacting.", "rev-vdW-DF2": 548.0, "r²SCAN+rVV10": 598.0, "optB88-vdW": 473.0}, {"member": "O3 and then H2", "note": "None up to 923 K in RPBE. With shared crowding, 623 K. At 300 °C rev-vdW-DF2 favours solid C after Ir(CH2CHCHCH2)Cp, by 0.91 eV an atom; and IrO2 after O3, by 1.06 eV an atom. The model keeps such atoms on top, for another dose to remove, so a real film may be less pure, or that solid. In the model all sites are alike, and each fragment and top has the best place that was found, so on this face every site can act as the step's edge, and the terraces have no paths of their own. As the precursor lands, a ligand already lets go of much of its hold on the metal, so its binding includes that, and its first barriers aren't those of the whole molecule. Whether a search finds such a form is partly chance, and can make similar precursors' binding differ by over 2 eV. The precursor's carbon has no sink in the model's main runs, so any that stays shuts the face, and limits the growth by assumption. A lack of deposition by the precursor alone, or a window's upper end, is therefore no sign that it's stable. In the other limit, if its carbon can also become graphite with no barrier, which may be too easy, the precursor alone first goes on depositing at 375 °C in rev-vdW-DF2. Only bare C atoms and chains become graphite, so any other fragments can jam the face, and delay that by over 100 K. IrO2 or IrO3 leaves as fast as its vapour pressure in the model allows at 325 and 400 to 650 °C in rev-vdW-DF2; 500 to 650 °C in r²SCAN+rVV10; 325 to 650 °C in optB88-vdW; 75 °C in RPBE. That rate is an upper bound, and the pressure can be several powers of ten off, so any etching, onset or end of growth there is unsure. Growth counts as self-limited at 225 to 300 °C in optB88-vdW, but may not be saturated, since at up to 100 K less the deposit rises steeply with a longer dose. At 200 °C in optB88-vdW the cycles don't settle, but swing, and their mean is given. Such swings need the model's uniform layer, and may not be real. Up to 400 °C the film is etched as IrO3 in only some functionals (400 °C in rev-vdW-DF2; 50 to 400 °C in RPBE), so that may be their error. At 50 °C that gas's vapour pressure is about 1e-21 Pa in rev-vdW-DF2, 1e-30 Pa in r²SCAN+rVV10, 1e-22 Pa in optB88-vdW and 1e2 Pa in RPBE.", "rev-vdW-DF2": 498.0, "r²SCAN+rVV10": 548.0, "optB88-vdW": 423.0}], "agreement": {"margin": 25.0, "all methods but RPBE": {"on_each_member's_sign": {"agree": 9, "disagree": 0}, "on_each_pair's_order": {"agree": 27, "disagree": 0, "too_close_to_tell": 9}}, "all methods": {"on_each_member's_sign": {"agree": 9, "disagree": 0}, "on_each_pair's_order": {"agree": 27, "disagree": 1, "too_close_to_tell": 8}}, "r²SCAN+rVV10 against rev-vdW-DF2": {"on_each_member's_sign": {"agree": 9, "disagree": 0}, "on_each_pair's_order": {"agree": 31, "disagree": 0, "too_close_to_tell": 5}, "mean_difference": 41.7, "mean_absolute_difference_as_percent_of_the_mean_size": 7.3, "mean_absolute_difference_in_changes_between_members_as_percent_of_their_mean_size": 12.5}, "optB88-vdW against rev-vdW-DF2": {"on_each_member's_sign": {"agree": 9, "disagree": 0}, "on_each_pair's_order": {"agree": 27, "disagree": 0, "too_close_to_tell": 9}, "mean_difference": -41.7, "mean_absolute_difference_as_percent_of_the_mean_size": 8.3, "mean_absolute_difference_in_changes_between_members_as_percent_of_their_mean_size": 37.5}, "RPBE against rev-vdW-DF2": {"on_each_member's_sign": {"agree": 5, "disagree": 0}, "on_each_pair's_order": {"agree": 6, "disagree": 1, "too_close_to_tell": 3}, "mean_difference": -75.0, "mean_absolute_difference_as_percent_of_the_mean_size": 13.3, "mean_absolute_difference_in_changes_between_members_as_percent_of_their_mean_size": 84.2}}}, {"quantity": "the width of the film's window of self-limited growth up to 400 °C, in K (25 for each temperature in it)", "methods_and_checks": ["Our own mean-field simulations of thermal ALD on one face of the film, every 25 °C from 50 to 650 °C, with rate constants from plane-wave DFT: rev-vdW-DF2's structures and vibrations, and each functional's single points. Doses are 10 Pa of the precursor for 2 s and 100 Pa of each co-reactant for 10 s. optB88-vdW is close kin to rev-vdW-DF2, and RPBE has no dispersion, which can give a molecule a false barrier to landing. The model has only the film's own surface and buries free carbon only where a quantity says so, so it can miss the decomposition that ends a real window. It assumes that by-products never return, so that an uphill cycle can run, that a dose of Si or B limits itself, and that just one layer of a compound film can react in a cycle, and mixes freely. It also assumes that H and a co-reactant's own species don't crowd the precursor's, though in DFT's layers they do. Many windows rest on that, so a note gives rev-vdW-DF2's value with shared crowding where it differs. Each cycle has its own list of steps, whose choice can change a carbon-bearing precursor's growth hundreds of times, and decide whether there is any. A full layer can jam, since a step's products need their whole size in it, which can give a false lack of growth. Growth can be very sensitive to those sizes: making one residue 7% smaller cut one cycle's a hundredfold, and giving fragments that differ only in H their own sizes, in place of one, moved some onsets by over 200 K, in several functionals alike. Growth counts as the film's where it's near its composition, the precursor doesn't go on depositing with its residues, and no one foreign solid stays favoured, with over one atom a nm² of its foreign elements on the face, through all the doses (in unlimited growth, the precursor's) of the last cycle, or of most of the last ones where they swing. One usually is after some dose, so a real film may be impure. Growth doesn't count as self-limited where a longer dose of the precursor, or of a co-reactant with Al or Zn, was found to raise the deposit steeply, to several layers. All four functionals put every checked deposition from a halide, a carbonyl or RuO4 too far uphill, by about half of its enthalpy's mean size, so a lack of growth, or etching, may be false even where they agree. This model missed our pass mark against published processes (70% of each outcome right, and temperatures within 50 K, better than guessing their median and 75% in order). So did an earlier version, whose cases guided its changes. It ran at its own doses, on flat faces, and is fitted to no case, but wasn't built blind to any. Growth counted, self-limited or not, at any temperature that the paper tried, unless one foreign solid stayed favoured. The figures are rev-vdW-DF2's. Its new cases are too few for a pass. Of 6 processes that grew the metal, it grew it in 3, but all of those are just old cases with one more dose. In 6 that grew an oxide or a nitride, it grew no metal, but nothing else either. For 7 precursors, its temperatures of decomposition were a mean 219 K from the published ones (42% of the absolute temperature; +162 K with its sign), or 120 K (23%; +40 K) if their carbon can become graphite, against 85 K for guessing their median. Many of the published ones are only upper bounds, and one is disputed. On the old cases, which are no test of the changes, it grew the metal in 19 of the 24 that did (RPBE in 4, and rev-vdW-DF2 in 2 if every adsorbate crowds every other), and wrongly in 3 of the 11 that didn't. It was off by 78 K (16%; +58 K) in 18 lowest reported temperatures of growth, against 47 K for guessing, and by 267 K (50%; +255 K) in 8 of decomposition, or 126 K (24%; +37 K) with graphite, against 86 K. Temperatures outside 50 to 650 °C count as those ends, and without graphite 9 of the 15 precursors didn't decompose below 650 °C. Most of the processes that grew the metal burn the ligands of Ru, Rh or Ir, and none confirms the model's growth from a chloride, or of a silicide or an aluminide. The model also missed our pass mark on published processes for Co, Cu, Ni, Pt, W and four nitrides, with no silicide or aluminide among them. They were listed beforehand, but the model was then changed after runs on closely related cycles, and a few weren't calculated. In rev-vdW-DF2 it grew the metal in 13 of 15 that did (7 if every adsorbate crowds every other, and 4 in RPBE), though two of those were only a Cu precursor's own decomposition. The count stayed at 13 until more of nitrogen's steps were added, which made it 14, but that came after these results had been seen, so the gain is no test. It grew the metal in just 2 of 12 more that had been set aside as poorer tests. It grew a conducting nitride in 2 of 10 that did, and only from 450 °C. Of 28 that gave an oxide, another nitride or nothing, it wrongly grew the conductor in 11 (4 with that crowding), and nothing in 14. With O₂ or O₃ as the only co-reactant, all 12 processes of Co, Cu, Ni and W really gave oxides, but it gave the metal in 7. It was off by a mean 122 K (23% of the absolute temperature; +89 K with its sign) in 11 lowest reported temperatures of growth, most of all on the nitrides, against 79 K for guessing their median. In 11 temperatures of decomposition, many only bounds and none on Cu or Ni, it was off by 264 K (51%; +264 K), or 135 K (26%; +84 K) with graphite, against 66 K. Those figures count as 650 °C the 2 that didn't grow below that, and the 7 that didn't decompose (1 with graphite)."], "members": [{"member": "CH3OH", "note": "In the model all sites are alike, and each fragment and top has the best place that was found, so on this face every site can act as the step's edge, and the terraces have no paths of their own. As the precursor lands, a ligand already lets go of much of its hold on the metal, so its binding includes that, and its first barriers aren't those of the whole molecule. Whether a search finds such a form is partly chance, and can make similar precursors' binding differ by over 2 eV. The precursor's carbon has no sink in the model's main runs, so any that stays shuts the face, and limits the growth by assumption. A lack of deposition by the precursor alone, or a window's upper end, is therefore no sign that it's stable. In the other limit, if its carbon can also become graphite with no barrier, which may be too easy, the precursor alone first goes on depositing at 375 °C in rev-vdW-DF2. Only bare C atoms and chains become graphite, so any other fragments can jam the face, and delay that by over 100 K.", "rev-vdW-DF2": 0.0, "r²SCAN+rVV10": 0.0, "optB88-vdW": 0.0, "RPBE": 0.0}, {"member": "H2", "note": "With shared crowding, 125 K. The precursor's own deposition leaves 175 K of rev-vdW-DF2's window if its carbon can also become graphite with no barrier. At 300 °C rev-vdW-DF2 favours solid C after Ir(CH2CHCHCH2)Cp, by 1.12 eV an atom. The model keeps such atoms on top, for another dose to remove, so a real film may be less pure, or that solid. In the model all sites are alike, and each fragment and top has the best place that was found, so on this face every site can act as the step's edge, and the terraces have no paths of their own. As the precursor lands, a ligand already lets go of much of its hold on the metal, so its binding includes that, and its first barriers aren't those of the whole molecule. Whether a search finds such a form is partly chance, and can make similar precursors' binding differ by over 2 eV. The precursor's carbon has no sink in the model's main runs, so any that stays shuts the face, and limits the growth by assumption. A lack of deposition by the precursor alone, or a window's upper end, is therefore no sign that it's stable. In the other limit, if its carbon can also become graphite with no barrier, which may be too easy, the precursor alone first goes on depositing at 375 °C in rev-vdW-DF2. Only bare C atoms and chains become graphite, so any other fragments can jam the face, and delay that by over 100 K. At 275 °C in rev-vdW-DF2; 275 °C in r²SCAN+rVV10 the cycles don't settle, but swing, and their mean is given. Such swings need the model's uniform layer, and may not be real.", "rev-vdW-DF2": 225.0, "r²SCAN+rVV10": 225.0, "optB88-vdW": 250.0, "RPBE": 300.0}, {"member": "H2O", "note": "With shared crowding, 0 K. The precursor's own deposition leaves 25 K of rev-vdW-DF2's window if its carbon can also become graphite with no barrier. At 375 °C rev-vdW-DF2 favours solid C after Ir(CH2CHCHCH2)Cp, by 0.94 eV an atom. The model keeps such atoms on top, for another dose to remove, so a real film may be less pure, or that solid. In the model all sites are alike, and each fragment and top has the best place that was found, so on this face every site can act as the step's edge, and the terraces have no paths of their own. As the precursor lands, a ligand already lets go of much of its hold on the metal, so its binding includes that, and its first barriers aren't those of the whole molecule. Whether a search finds such a form is partly chance, and can make similar precursors' binding differ by over 2 eV. The precursor's carbon has no sink in the model's main runs, so any that stays shuts the face, and limits the growth by assumption. A lack of deposition by the precursor alone, or a window's upper end, is therefore no sign that it's stable. In the other limit, if its carbon can also become graphite with no barrier, which may be too easy, the precursor alone first goes on depositing at 375 °C in rev-vdW-DF2. Only bare C atoms and chains become graphite, so any other fragments can jam the face, and delay that by over 100 K.", "rev-vdW-DF2": 75.0, "r²SCAN+rVV10": 25.0, "optB88-vdW": 125.0, "RPBE": 125.0}, {"member": "HCOOH", "note": "In the model all sites are alike, and each fragment and top has the best place that was found, so on this face every site can act as the step's edge, and the terraces have no paths of their own. As the precursor lands, a ligand already lets go of much of its hold on the metal, so its binding includes that, and its first barriers aren't those of the whole molecule. Whether a search finds such a form is partly chance, and can make similar precursors' binding differ by over 2 eV. The precursor's carbon has no sink in the model's main runs, so any that stays shuts the face, and limits the growth by assumption. A lack of deposition by the precursor alone, or a window's upper end, is therefore no sign that it's stable. In the other limit, if its carbon can also become graphite with no barrier, which may be too easy, the precursor alone first goes on depositing at 375 °C in rev-vdW-DF2. Only bare C atoms and chains become graphite, so any other fragments can jam the face, and delay that by over 100 K. At 375 to 400 and 450 °C in rev-vdW-DF2; 475 °C in r²SCAN+rVV10; 400 and 475 °C in optB88-vdW the cycles don't settle, but swing, and their mean is given. Such swings need the model's uniform layer, and may not be real.", "rev-vdW-DF2": 0.0, "r²SCAN+rVV10": 0.0, "optB88-vdW": 0.0, "RPBE": 0.0}, {"member": "N2H4", "note": "With shared crowding, 0 K. The precursor's own deposition leaves 25 K of rev-vdW-DF2's window if its carbon can also become graphite with no barrier. At 375 °C rev-vdW-DF2 favours solid C after Ir(CH2CHCHCH2)Cp, by 1.25 eV an atom. The model keeps such atoms on top, for another dose to remove, so a real film may be less pure, or that solid. In the model all sites are alike, and each fragment and top has the best place that was found, so on this face every site can act as the step's edge, and the terraces have no paths of their own. As the precursor lands, a ligand already lets go of much of its hold on the metal, so its binding includes that, and its first barriers aren't those of the whole molecule. Whether a search finds such a form is partly chance, and can make similar precursors' binding differ by over 2 eV. The precursor's carbon has no sink in the model's main runs, so any that stays shuts the face, and limits the growth by assumption. A lack of deposition by the precursor alone, or a window's upper end, is therefore no sign that it's stable. In the other limit, if its carbon can also become graphite with no barrier, which may be too easy, the precursor alone first goes on depositing at 375 °C in rev-vdW-DF2. Only bare C atoms and chains become graphite, so any other fragments can jam the face, and delay that by over 100 K. ", "rev-vdW-DF2": 75.0, "r²SCAN+rVV10": 50.0, "optB88-vdW": 100.0, "RPBE": 175.0}, {"member": "NH3", "note": "With shared crowding, 0 K. The precursor's own deposition leaves 25 K of rev-vdW-DF2's window if its carbon can also become graphite with no barrier. At 375 °C rev-vdW-DF2 favours solid C after Ir(CH2CHCHCH2)Cp, by 1.24 eV an atom. The model keeps such atoms on top, for another dose to remove, so a real film may be less pure, or that solid. In the model all sites are alike, and each fragment and top has the best place that was found, so on this face every site can act as the step's edge, and the terraces have no paths of their own. As the precursor lands, a ligand already lets go of much of its hold on the metal, so its binding includes that, and its first barriers aren't those of the whole molecule. Whether a search finds such a form is partly chance, and can make similar precursors' binding differ by over 2 eV. The precursor's carbon has no sink in the model's main runs, so any that stays shuts the face, and limits the growth by assumption. A lack of deposition by the precursor alone, or a window's upper end, is therefore no sign that it's stable. In the other limit, if its carbon can also become graphite with no barrier, which may be too easy, the precursor alone first goes on depositing at 375 °C in rev-vdW-DF2. Only bare C atoms and chains become graphite, so any other fragments can jam the face, and delay that by over 100 K. At 375 °C in r²SCAN+rVV10 the cycles don't settle, but swing, and their mean is given. Such swings need the model's uniform layer, and may not be real.", "rev-vdW-DF2": 75.0, "r²SCAN+rVV10": 25.0, "optB88-vdW": 100.0, "RPBE": 75.0}, {"member": "O2", "note": "With shared crowding, 0 K. The precursor's own deposition leaves 100 K of rev-vdW-DF2's window if its carbon can also become graphite with no barrier. At 325 °C rev-vdW-DF2 favours solid C after Ir(CH2CHCHCH2)Cp, by 0.89 eV an atom; and IrO2 after O2, by 0.40 eV an atom. The model keeps such atoms on top, for another dose to remove, so a real film may be less pure, or that solid. In the model all sites are alike, and each fragment and top has the best place that was found, so on this face every site can act as the step's edge, and the terraces have no paths of their own. As the precursor lands, a ligand already lets go of much of its hold on the metal, so its binding includes that, and its first barriers aren't those of the whole molecule. Whether a search finds such a form is partly chance, and can make similar precursors' binding differ by over 2 eV. The precursor's carbon has no sink in the model's main runs, so any that stays shuts the face, and limits the growth by assumption. A lack of deposition by the precursor alone, or a window's upper end, is therefore no sign that it's stable. In the other limit, if its carbon can also become graphite with no barrier, which may be too easy, the precursor alone first goes on depositing at 375 °C in rev-vdW-DF2. Only bare C atoms and chains become graphite, so any other fragments can jam the face, and delay that by over 100 K. IrO2 or IrO3 leaves as fast as its vapour pressure in the model allows at 325 to 650 °C in rev-vdW-DF2; 500 to 650 °C in r²SCAN+rVV10; 325 to 650 °C in optB88-vdW. That rate is an upper bound, and the pressure can be several powers of ten off, so any etching, onset or end of growth there is unsure. Up to 400 °C the film is etched as IrO3 in only some functionals (400 °C in rev-vdW-DF2; 100 to 400 °C in RPBE), so that may be their error. At 100 °C that gas's vapour pressure is about 1e-16 Pa in rev-vdW-DF2, 1e-25 Pa in r²SCAN+rVV10, 1e-17 Pa in optB88-vdW and 1e3 Pa in RPBE. In rev-vdW-DF2 at 100 to 475 °C the cycles leave over 1.5 units of adsorbed oxide on each nm². It's crowded by its footprint, a rough rule on which the growth can depend strongly.", "rev-vdW-DF2": 125.0, "r²SCAN+rVV10": 100.0, "optB88-vdW": 225.0, "RPBE": 0.0}, {"member": "O2 and then H2", "note": "With shared crowding, 75 K. The precursor's own deposition leaves 150 K of rev-vdW-DF2's window if its carbon can also become graphite with no barrier. At 300 °C rev-vdW-DF2 favours solid C after Ir(CH2CHCHCH2)Cp, by 0.91 eV an atom; and IrO2 after O2, by 0.42 eV an atom. The model keeps such atoms on top, for another dose to remove, so a real film may be less pure, or that solid. In the model all sites are alike, and each fragment and top has the best place that was found, so on this face every site can act as the step's edge, and the terraces have no paths of their own. As the precursor lands, a ligand already lets go of much of its hold on the metal, so its binding includes that, and its first barriers aren't those of the whole molecule. Whether a search finds such a form is partly chance, and can make similar precursors' binding differ by over 2 eV. The precursor's carbon has no sink in the model's main runs, so any that stays shuts the face, and limits the growth by assumption. A lack of deposition by the precursor alone, or a window's upper end, is therefore no sign that it's stable. In the other limit, if its carbon can also become graphite with no barrier, which may be too easy, the precursor alone first goes on depositing at 375 °C in rev-vdW-DF2. Only bare C atoms and chains become graphite, so any other fragments can jam the face, and delay that by over 100 K. IrO2 or IrO3 leaves as fast as its vapour pressure in the model allows at 325 to 650 °C in rev-vdW-DF2; 500 to 650 °C in r²SCAN+rVV10; 325 to 650 °C in optB88-vdW. That rate is an upper bound, and the pressure can be several powers of ten off, so any etching, onset or end of growth there is unsure. Up to 400 °C the film is etched as IrO3 in only some functionals (400 °C in rev-vdW-DF2; 150 to 175 and 225 to 400 °C in RPBE), so that may be their error. At 150 °C that gas's vapour pressure is about 1e-13 Pa in rev-vdW-DF2, 1e-20 Pa in r²SCAN+rVV10, 1e-14 Pa in optB88-vdW and 1e4 Pa in RPBE.", "rev-vdW-DF2": 175.0, "r²SCAN+rVV10": 150.0, "optB88-vdW": 250.0, "RPBE": 125.0}, {"member": "O3", "note": "With shared crowding, 0 K. The precursor's own deposition leaves 100 K of rev-vdW-DF2's window if its carbon can also become graphite with no barrier. At 325 °C rev-vdW-DF2 favours solid C after Ir(CH2CHCHCH2)Cp, by 0.89 eV an atom; and IrO2 after O3, by 1.00 eV an atom. The model keeps such atoms on top, for another dose to remove, so a real film may be less pure, or that solid. In the model all sites are alike, and each fragment and top has the best place that was found, so on this face every site can act as the step's edge, and the terraces have no paths of their own. As the precursor lands, a ligand already lets go of much of its hold on the metal, so its binding includes that, and its first barriers aren't those of the whole molecule. Whether a search finds such a form is partly chance, and can make similar precursors' binding differ by over 2 eV. The precursor's carbon has no sink in the model's main runs, so any that stays shuts the face, and limits the growth by assumption. A lack of deposition by the precursor alone, or a window's upper end, is therefore no sign that it's stable. In the other limit, if its carbon can also become graphite with no barrier, which may be too easy, the precursor alone first goes on depositing at 375 °C in rev-vdW-DF2. Only bare C atoms and chains become graphite, so any other fragments can jam the face, and delay that by over 100 K. IrO2 or IrO3 leaves as fast as its vapour pressure in the model allows at 325 and 400 to 650 °C in rev-vdW-DF2; 500 to 650 °C in r²SCAN+rVV10; 325 to 650 °C in optB88-vdW; 75 °C in RPBE. That rate is an upper bound, and the pressure can be several powers of ten off, so any etching, onset or end of growth there is unsure. Up to 400 °C the film is etched as IrO3 in only some functionals (400 °C in rev-vdW-DF2; 50 to 400 °C in RPBE), so that may be their error. At 50 °C that gas's vapour pressure is about 1e-21 Pa in rev-vdW-DF2, 1e-30 Pa in r²SCAN+rVV10, 1e-22 Pa in optB88-vdW and 1e2 Pa in RPBE. In rev-vdW-DF2 at 50 to 100 and 150 to 475 °C the cycles leave over 1.5 units of adsorbed oxide on each nm². It's crowded by its footprint, a rough rule on which the growth can depend strongly. Near or below the simulated amounts of O*, DFT's layers rebuild the face or react, so their saturation is unsure, and a real face may go on reacting.", "rev-vdW-DF2": 125.0, "r²SCAN+rVV10": 100.0, "optB88-vdW": 225.0, "RPBE": 0.0}, {"member": "O3 and then H2", "note": "With shared crowding, 75 K. The precursor's own deposition leaves 150 K of rev-vdW-DF2's window if its carbon can also become graphite with no barrier. At 300 °C rev-vdW-DF2 favours solid C after Ir(CH2CHCHCH2)Cp, by 0.91 eV an atom; and IrO2 after O3, by 1.06 eV an atom. The model keeps such atoms on top, for another dose to remove, so a real film may be less pure, or that solid. In the model all sites are alike, and each fragment and top has the best place that was found, so on this face every site can act as the step's edge, and the terraces have no paths of their own. As the precursor lands, a ligand already lets go of much of its hold on the metal, so its binding includes that, and its first barriers aren't those of the whole molecule. Whether a search finds such a form is partly chance, and can make similar precursors' binding differ by over 2 eV. The precursor's carbon has no sink in the model's main runs, so any that stays shuts the face, and limits the growth by assumption. A lack of deposition by the precursor alone, or a window's upper end, is therefore no sign that it's stable. In the other limit, if its carbon can also become graphite with no barrier, which may be too easy, the precursor alone first goes on depositing at 375 °C in rev-vdW-DF2. Only bare C atoms and chains become graphite, so any other fragments can jam the face, and delay that by over 100 K. IrO2 or IrO3 leaves as fast as its vapour pressure in the model allows at 325 and 400 to 650 °C in rev-vdW-DF2; 500 to 650 °C in r²SCAN+rVV10; 325 to 650 °C in optB88-vdW; 75 °C in RPBE. That rate is an upper bound, and the pressure can be several powers of ten off, so any etching, onset or end of growth there is unsure. Growth counts as self-limited at 225 to 300 °C in optB88-vdW, but may not be saturated, since at up to 100 K less the deposit rises steeply with a longer dose. At 200 °C in optB88-vdW the cycles don't settle, but swing, and their mean is given. Such swings need the model's uniform layer, and may not be real. Up to 400 °C the film is etched as IrO3 in only some functionals (400 °C in rev-vdW-DF2; 50 to 400 °C in RPBE), so that may be their error. At 50 °C that gas's vapour pressure is about 1e-21 Pa in rev-vdW-DF2, 1e-30 Pa in r²SCAN+rVV10, 1e-22 Pa in optB88-vdW and 1e2 Pa in RPBE.", "rev-vdW-DF2": 175.0, "r²SCAN+rVV10": 150.0, "optB88-vdW": 250.0, "RPBE": 0.0}], "agreement": {"margin": 25.0, "all methods but RPBE": {"on_each_member's_sign": {"agree": 6, "disagree": 0, "too_close_to_tell": 4}, "on_each_pair's_order": {"agree": 27, "disagree": 0, "too_close_to_tell": 18}}, "all methods": {"on_each_member's_sign": {"agree": 3, "disagree": 0, "too_close_to_tell": 7}, "on_each_pair's_order": {"agree": 10, "disagree": 10, "too_close_to_tell": 25}}, "r²SCAN+rVV10 against rev-vdW-DF2": {"on_each_member's_sign": {"agree": 6, "disagree": 0, "too_close_to_tell": 4}, "on_each_pair's_order": {"agree": 35, "disagree": 0, "too_close_to_tell": 10}, "mean_difference": -22.5, "mean_absolute_difference_as_percent_of_the_mean_size": 21.4, "mean_absolute_difference_in_changes_between_members_as_percent_of_their_mean_size": 23.4}, "optB88-vdW against rev-vdW-DF2": {"on_each_member's_sign": {"agree": 8, "disagree": 0, "too_close_to_tell": 2}, "on_each_pair's_order": {"agree": 31, "disagree": 0, "too_close_to_tell": 14}, "mean_difference": 47.5, "mean_absolute_difference_as_percent_of_the_mean_size": 45.2, "mean_absolute_difference_in_changes_between_members_as_percent_of_their_mean_size": 51.3}, "RPBE against rev-vdW-DF2": {"on_each_member's_sign": {"agree": 5, "disagree": 0, "too_close_to_tell": 5}, "on_each_pair's_order": {"agree": 20, "disagree": 10, "too_close_to_tell": 15}, "mean_difference": -25.0, "mean_absolute_difference_as_percent_of_the_mean_size": 66.7, "mean_absolute_difference_in_changes_between_members_as_percent_of_their_mean_size": 124.1}}}]}